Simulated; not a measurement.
{"material": "P2₁ Te₂O₅(10-1) on P-3m1 BaMg₂Bi₂(0001)", "family": "junctions of semiconductors and insulators", "design": {"substrate": "BaMg2Bi2", "film": "Te2O5", "fit": 1}, "method": "One abrupt interface between two stoichiometric slabs in vacuum, at 0 K, with the film strained to the substrate. Indices are on the axes of each space group's standard setting. Each crystal was relaxed beforehand in r²SCAN+rVV10 in VASP. The learned potential PET-MAD ranked its faces and endings, and with D3 chose the arrangement, and but for magnetic metals and some other magnets set the film's thinning and inner displacements and each slab's far face, which DFT holds as they are. r²SCAN+rVV10 in our DFT code (PAW, 480 eV, dipole correction) relaxed up to 6 Å on each side of the interface, and the same atoms of each slab alone, for up to three pairs of endings. The values are those of the pair with the highest work of separation less the cost of its two cuts, which is the potential's less what the bare slabs gain in DFT. Band edges are those of the unstrained bulk crystals in HSE06, plus any spin–orbit shift, lined up by the atoms' potentials in each slab's middle, and followed to the interface along any field there. The spin–orbit shifts of BaMg₂Bi₂ are HSE06's own, on that build. They're how far the whole zone's edges move, against the mean potential, when the coupling is turned on. The spin–orbit shifts of Te₂O₅ are from r²SCAN in VASP.", "check_against_measurements": {"summary": "The valence offsets were compared with published measurements on 103 pairs, whatever face was measured, and the conduction offsets on 40, many of them derived from measured gaps. They were 0.91 and 0.93 eV off (root mean square). Half of the valence offsets were within 0.38 eV, but 19 missed by over 1 eV, and the worst by 3.9 eV. Sorted afterwards, those with a face that is said to be made neutral by a partly filled plane, or with a warning of a field, did no better than predicting no change, and those with a gap of over 6 eV were about 1.2 eV off. The work and the dipole are unchecked. About a fifth of the library was added after this comparison: most of its magnets, ordered alloys and semimetals, every crystal of over 24 atoms, and those with Pr, Nd or a noble gas.", "properties": {"valence offset": {"bar": "missed, with a mean error in a change of 0.92 eV, against a bar of 0.35 and 1.76 for predicting no change", "least_change_taken_as_resolved": "0.95 eV"}, "conduction offset": {"bar": "missed, with a mean error in a change of 0.70 eV, against a bar of 0.35 and 1.42 for predicting no change", "least_change_taken_as_resolved": "0.95 eV"}}}, "warnings": ["Nothing tests how far the two crystals would react in time, or whether this interface could be grown. Other faces, endings or oxygen contents can give very different values."], "caution": "Some of these results are doubtful; see the notes after them.", "substrate": {"formula": "BaMg2Bi2", "space_group": "P-3m1", "lattice_lengths_A": [4.86, 4.86, 8.248], "face": "(0001)", "cells_in_the_ending": 1, "outer_planes_before_relaxing": "Mg, Bi at 0.9 Å", "on_the_relaxed_bare_face": "each element's outermost atom lies at a depth of 0.0 Å for Mg, 0.6 Å for Bi and 2.9 Å for Ba", "hse06_gap_eV": 0.49, "r2scan_rvv10_gap_without_spin_orbit_coupling_eV": 1.05, "spin_orbit_coupling_included": true, "bare_ionisation_energy_eV": 3.51, "bare_electron_affinity_eV": 3.02}, "film": {"formula": "Te2O5", "space_group": "P2_1", "lattice_lengths_A": [5.371, 4.681, 7.903], "face": "(10-1)", "cells_in_the_ending": 1, "outer_planes_before_relaxing": "O₂, Te₂ at 0.9 Å, O₂ at 1.5 Å, O at 1.9 Å", "on_the_relaxed_bare_face": "each element's outermost atom lies at a depth of 0.0 Å for O and 1.1 Å for Te", "note": "The lattice lengths are the unstrained crystal's, and the bare levels the strained film's.", "hse06_gap_eV": 3.33, "r2scan_rvv10_gap_without_spin_orbit_coupling_eV": 2.56, "spin_orbit_coupling_included": true, "bare_ionisation_energy_eV": 8.52, "bare_electron_affinity_eV": 5.19}, "fit": "1 cell of Te₂O₅(10-1) on 2 of BaMg₂Bi₂(0001), with [010] along [11-20], in 40.9 Å² and 86 atoms; the film is strained by +3.8% and +1.3% in the plane and −2.3% along its normal", "values": {"valence_offset_eV": -2.56, "conduction_offset_eV": 0.29, "work_of_separation_J_per_m2": 3.47, "shortest_distance_across_A": 1.97, "interface_dipole_eV": 2.45, "alignment": "straddling (type I), with the lower conduction edge in BaMg₂Bi₂ and the higher valence edge in BaMg₂Bi₂"}, "standard_errors": {}, "definitions": {"valence_offset_eV": "The film's valence edge less the substrate's.", "conduction_offset_eV": "The film's conduction edge less the substrate's.", "work_of_separation_J_per_m2": "The energy to part the interface into two relaxed slabs, with the film still strained.", "shortest_distance_across_A": "The shortest distance between an atom of the substrate and one of the film.", "interface_dipole_eV": "How far joining raises the film's levels against the substrate's, from where a common vacuum level puts them."}, "search": ["the learned potential PET-MAD, with D3's dispersion, relaxed 32 placings, and has a work of separation of 2.38 J/m² for this one", "BaMg₂Bi₂ ends, before relaxing and in one cell of its face, in Mg, Bi at 0.9 Å", "Te₂O₅ ends, before relaxing and in one cell of its face, in O₂, Te₂ at 0.9 Å, O₂ at 1.5 Å, O at 1.9 Å", "Te₂O₅ is chiral, and the search may have laid it in either hand"], "other_endings": [], "bonding": "shortest distance across 1.97 Å (O–Mg, the film's atom first); contacts within 1.17 times their covalent radii and 0.7 Å of both atoms' shortest: O–Mg 24.4 per nm² at 1.97–2.28 Å, O–Bi 2.4 per nm² at 2.29 Å, O–Ba 2.4 per nm² at 2.75 Å, Te–Bi 2.4 per nm² at 3.05 Å", "structure": {"cell_A": [[4.86, 0.0, 0.0], [0.0, 8.419, 0.0], [0.0, 0.0, 57.6]], "symbols": "Mg Bi Ba Bi Mg Mg Bi Ba Bi Mg Mg Bi Ba Bi Mg Mg Bi Ba Bi Mg Mg Bi Ba Bi Mg Mg Bi Ba Bi Mg O O Te Te O O O O O O Te Te O O O O Te Te O O O O O O Te Te O O O O Te Te O O O O O O Te Te O O O O Te Te O O O O O O Te Te O O", "substrate_atoms": 30, "positions_from_the_learned_potential_A": [[2.43, 1.41, 7.09], [4.86, 2.81, 7.64], [0.0, 0.0, 9.94], [2.43, 1.4, 12.15], [4.86, 2.81, 13.08], [2.43, 1.4, 15.09], [4.86, 2.81, 16.03], [0.0, 0.0, 18.21], [2.43, 1.4, 20.4], [4.86, 2.81, 21.33], [2.43, 1.4, 23.34], [4.86, 2.81, 24.27], [0.01, 8.32, 26.51], [2.39, 1.4, 28.54], [0.06, 2.92, 29.96], [4.86, 5.61, 7.09], [2.43, 7.02, 7.64], [2.43, 4.21, 9.94], [4.86, 5.61, 12.15], [2.43, 7.02, 13.08], [4.86, 5.61, 15.09], [2.43, 7.02, 16.03], [2.43, 4.21, 18.21], [4.86, 5.61, 20.4], [2.43, 7.02, 21.33], [4.86, 5.61, 23.34], [2.43, 7.02, 24.27], [2.34, 4.28, 26.52], [4.64, 5.62, 28.77], [4.44, 8.02, 30.64], [3.6, 3.12, 49.95], [4.11, 0.34, 50.51], [0.04, 4.6, 49.4], [4.48, 1.53, 49.23], [1.72, 5.41, 48.73], [0.96, 2.93, 48.94], [0.97, 0.33, 48.4], [3.38, 1.6, 47.68], [3.04, 7.31, 47.52], [4.18, 4.78, 47.6], [2.07, 0.43, 46.83], [2.51, 5.55, 46.93], [1.23, 1.98, 46.17], [0.95, 7.48, 45.97], [3.36, 0.46, 45.35], [3.68, 6.0, 45.19], [0.11, 2.46, 44.5], [4.48, 7.52, 44.45], [1.64, 3.28, 43.8], [0.57, 0.69, 43.88], [0.81, 6.39, 43.44], [3.24, 7.78, 43.0], [3.0, 5.06, 42.55], [4.07, 2.46, 42.63], [2.06, 6.65, 41.98], [2.55, 3.29, 41.93], [1.28, 8.24, 41.34], [0.96, 5.27, 41.06], [3.39, 6.74, 40.55], [3.7, 3.77, 40.28], [0.11, 0.3, 39.68], [4.48, 5.36, 39.64], [1.64, 1.12, 38.99], [0.57, 6.94, 39.06], [0.81, 4.22, 38.62], [3.24, 5.62, 38.18], [3.0, 2.9, 37.74], [4.07, 0.3, 37.81], [2.06, 4.49, 37.17], [2.55, 1.13, 37.12], [1.13, 6.13, 36.39], [0.95, 3.16, 36.11], [3.43, 4.61, 35.59], [3.51, 1.66, 35.32], [0.06, 6.41, 34.84], [4.49, 3.16, 34.69], [1.58, 7.14, 33.84], [0.52, 4.78, 33.93], [0.75, 1.9, 33.72], [3.29, 3.39, 33.13], [1.45, 7.98, 31.2], [3.8, 7.0, 32.23], [2.26, 1.86, 32.47], [2.03, 6.41, 32.06], [1.42, 3.0, 31.29], [3.72, 1.41, 30.34]], "relaxed_positions_A": [[2.43, 1.41, 7.09], [4.86, 2.81, 7.64], [0.0, 0.0, 9.94], [2.43, 1.4, 12.15], [4.86, 2.81, 13.08], [2.43, 1.4, 15.09], [4.86, 2.81, 16.03], [0.0, 0.0, 18.21], [2.43, 1.4, 20.4], [4.86, 2.81, 21.33], [2.43, 1.4, 23.34], [4.86, 2.81, 24.27], [0.21, 8.27, 26.79], [4.15, 2.62, 28.46], [0.93, 4.15, 31.07], [4.86, 5.61, 7.09], [2.43, 7.02, 7.64], [2.43, 4.21, 9.94], [4.86, 5.61, 12.15], [2.43, 7.02, 13.08], [4.86, 5.61, 15.09], [2.43, 7.02, 16.03], [2.43, 4.21, 18.21], [4.86, 5.61, 20.4], [2.43, 7.02, 21.33], [4.86, 5.61, 23.34], [2.43, 7.02, 24.27], [2.34, 4.28, 26.22], [5.02, 5.38, 28.51], [6.08, 9.5, 30.08], [4.35, 4.92, 49.22], [4.86, 2.14, 49.77], [0.78, 6.4, 48.66], [5.23, 3.33, 48.49], [2.47, 7.21, 47.99], [1.71, 4.73, 48.2], [1.71, 2.14, 47.67], [4.13, 3.41, 46.95], [3.79, 9.12, 46.78], [4.92, 6.59, 46.86], [2.81, 2.24, 46.09], [3.26, 7.35, 46.19], [1.98, 3.79, 45.43], [1.69, 9.28, 45.23], [4.1, 2.27, 44.62], [4.43, 7.81, 44.45], [0.86, 4.26, 43.76], [5.23, 9.32, 43.72], [2.39, 5.08, 43.06], [1.31, 2.49, 43.14], [1.56, 8.19, 42.7], [3.99, 9.59, 42.26], [3.75, 6.86, 41.82], [4.82, 4.26, 41.89], [2.8, 8.45, 41.24], [3.29, 5.09, 41.19], [2.02, 10.04, 40.6], [1.71, 7.07, 40.33], [4.14, 8.54, 39.81], [4.45, 5.57, 39.54], [0.86, 2.1, 38.94], [5.23, 7.16, 38.9], [2.39, 2.92, 38.25], [1.31, 8.75, 38.32], [1.56, 6.03, 37.88], [3.99, 7.42, 37.44], [3.75, 4.7, 37.0], [4.82, 2.1, 37.07], [2.8, 6.29, 36.43], [3.29, 2.93, 36.38], [2.09, 8.15, 34.28], [1.8, 4.65, 35.3], [4.58, 6.24, 34.42], [4.33, 3.29, 34.64], [0.89, 7.74, 33.01], [5.41, 4.65, 33.91], [2.12, 8.42, 31.5], [1.39, 5.87, 32.5], [1.53, 3.33, 32.9], [4.1, 4.38, 32.25], [2.2, 8.29, 28.69], [4.56, 8.14, 30.02], [3.36, 2.58, 32.11], [3.0, 7.13, 29.97], [2.34, 2.85, 30.54], [4.74, 2.41, 30.66]], "largest_force_eV_per_A": 0.247}, "notes_on_the_results": {"warnings": ["The joined cell has rearranged, moving an atom of Mg in BaMg₂Bi₂ by 4.4 Å and an atom of O in Te₂O₅ by 4.7 Å, and another search could end elsewhere.", "The crystals have begun to react or mix, and the values include that. These atoms have lost at least half of their shortest bonds to their own crystal, and are bonded to the other: 1 Bi of BaMg₂Bi₂ (from Mg to Te) and 2 O of Te₂O₅ (from Te to Mg).", "Relaxation hadn't settled in the joined cell (0.25 eV/Å).", "The comparison with measurements had no search of the whole zone, and took every spin–orbit shift from r²SCAN, so it doesn't test how the edges of BaMg₂Bi₂ are found here."]}, "run_times": ["structure search with the learned potential PET-MAD and D3 (86 atoms): 408 s on 16 vCPUs (AMD EPYC).", "r²SCAN+rVV10 potentials and edges of a bulk crystal in our DFT code, 2 runs (5 to 14 atoms): 4 to 13 s each on 16 vCPUs (AMD EPYC).", "HSE06 band edges of a bulk crystal in our DFT code, 2 runs (5 to 14 atoms): 9 to 17 s each on 16 vCPUs (AMD EPYC).", "r²SCAN+rVV10 relaxation of a slab in our DFT code, 5 runs (30 to 86 atoms): 62 to 1,752 s each on 16 vCPUs (Intel Xeon).", "r²SCAN+rVV10 single point of a slab in our DFT code, 3 runs (30 to 86 atoms): 43 to 301 s each on 16 vCPUs (Intel Xeon).", "HSE06 band edges of BaMg₂Bi₂, at listed points and over the zone, in our DFT code (5 atoms): 14 s on 16 vCPUs (Intel Xeon).", "HSE06 band edges of BaMg₂Bi₂ over the zone, without and with spin–orbit coupling, each started from r²SCAN, in our DFT code (5 atoms): 392 s on 16 vCPUs (Intel Xeon).", "HSE06 band edges of Te₂O₅, at listed points and over the zone, in our DFT code (14 atoms): 19 s on 16 vCPUs (AMD EPYC)."]}